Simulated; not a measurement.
{"material": "I4₁md NbP(103) on R-3m CdCl₂(0001)", "family": "metals on semiconductors and insulators", "design": {"substrate": "CdCl2", "film": "NbP", "fit": 1}, "method": "One abrupt interface between two stoichiometric slabs in vacuum, at 0 K, with the film strained to the substrate. Indices are on the axes of each space group's standard setting. Each crystal was relaxed beforehand in r²SCAN+rVV10 in VASP. The learned potential PET-MAD ranked its faces and endings, and with D3 chose the arrangement, and but for magnetic metals and some other magnets set the film's thinning and inner displacements and each slab's far face, which DFT holds as they are. r²SCAN+rVV10 in our DFT code (PAW, 480 eV, dipole correction) relaxed up to 6 Å on each side of the interface, and the same atoms of each slab alone, for up to three pairs of endings. The values are those of the pair with the highest work of separation less the cost of its two cuts, which is the potential's less what the bare slabs gain in DFT. Band edges are those of the unstrained bulk crystals in HSE06, plus any spin–orbit shift from r²SCAN in VASP, lined up by the atoms' potentials in each slab's middle, and followed to the interface along any field there.", "check_against_measurements": {"summary": "The barriers were compared with published measurements on 249 pairs, whatever face was measured and with a pair's two barriers related by its measured gap, and were 0.45 eV off for electrons and 0.53 for holes (root mean square), with the largest misses on wide gaps. Their differences between two substrates under one metal beat predicting none, though for electrons only narrowly without the gaps of over 5 eV, but those between two metals on one substrate didn't: they were 0.44 eV off against 0.38, though 70% of those measured at 0.2 eV or more had the right sign. The works were compared with those of 62 pairs, mostly from liquid drops on ceramics or glass and then raised by 28% (the median by which the solid metals' calculated surface energies exceed their liquids' measured surface tensions), and were 0.76 J/m² too high on average, most of all on nitrides, SiC and diamond, and their differences were worse than predicting none (1.04 against 0.54 J/m²). The dipole is unchecked. Where two metals' barriers were calculated to differ by 0.65 eV or more, the measured difference was typically a third of that, so a ranking of metals is the calculation's, and may not hold in real contacts. The 25 electron barriers that were calculated at 0.6 eV or less, with 1.5 eV or more for holes, were 0.5 eV too low on average. About a fifth of the library was added after this comparison: most of its magnets, ordered alloys and semimetals, every crystal of over 24 atoms, and those with Pr, Nd or a noble gas. Eleven electron barriers with those metals, seven of them Cr's, were then 0.77 eV off, or 0.43 without Cr on BN, which was 2.2 eV too low. Three more were stopped unfinished.", "properties": {"electron barrier": {"bar": "missed, with an error in a change of substrate of 0.63 eV, against a bar of 0.40 and 1.31 for predicting no change", "least_change_taken_as_resolved": "0.65 eV"}, "hole barrier": {"bar": "missed, with an error in a change of substrate of 0.80 eV, against a bar of 0.40 and 1.71 for predicting no change", "least_change_taken_as_resolved": "0.8 eV"}}, "failed": {"a barrier's change between two metals on one substrate": "an error of 0.44 eV, against a bar of 0.40 and 0.38 for predicting no change", "work of separation": "an error in a change of 1.04 J/m², against a bar of 0.45 and 0.54 for predicting no change"}}, "known_limit": "Against measurements of liquid metals on crystals with a gap, this method's works of separation did worse than predicting no change. They are those of ideal, clean faces, and can be many times the measured ones, above all on diamond, SiC and nitrides. Our DFT code often warns that a k-mesh, which is shifted off Γ, lacks the crystal's symmetry. For 107 bulk crystals with that warning, the HSE06 gaps were within 0.1 eV of VASP's. Its effect on the slabs is untested.", "warnings": ["Nothing tests how far the two crystals would react in time, or whether this interface could be grown. Other faces, endings or oxygen contents can give very different values."], "substrate": {"formula": "CdCl2", "space_group": "R-3m", "lattice_lengths_A": [3.84, 3.84, 17.376], "face": "(0001)", "cells_in_the_ending": 1, "outer_planes_before_relaxing": "Cl, Cd at 1.4 Å, Cl at 2.9 Å", "on_the_relaxed_bare_face": "each element's outermost atom lies at a depth of 0.0 Å for Cl and 1.4 Å for Cd", "hse06_gap_eV": 4.86, "r2scan_rvv10_gap_without_spin_orbit_coupling_eV": 4.06, "spin_orbit_coupling_included": true, "bare_ionisation_energy_eV": 8.77, "bare_electron_affinity_eV": 3.91}, "film": {"formula": "NbP", "space_group": "I4_1md", "lattice_lengths_A": [3.334, 3.334, 11.399], "face": "(103)", "cells_in_the_ending": 1, "outer_planes_before_relaxing": "P, NbP at 0.6 Å, Nb at 1.3 Å, P at 2.5 Å", "on_the_relaxed_bare_face": "each element's outermost atom lies at a depth of 0.0 Å for P and 0.7 Å for Nb", "note": "The lattice lengths are the unstrained crystal's, and the bare levels the strained film's.", "bare_work_function_eV": 5.0}, "fit": "3 cells of NbP(103) on 6 of CdCl₂(0001), with [31-1] along [1-210], in 76.6 Å² and 132 atoms; the film is strained by +2.4% and −1.4% in the plane and −0.4% along its normal", "values": {"electron_barrier_eV": 0.8, "hole_barrier_eV": 4.06, "work_of_separation_J_per_m2": 0.25, "shortest_distance_across_A": 3.46, "interface_dipole_eV": 0.28}, "standard_errors": {}, "definitions": {"electron_barrier_eV": "The substrate's conduction edge less the Fermi level.", "hole_barrier_eV": "The Fermi level less the substrate's valence edge.", "work_of_separation_J_per_m2": "The energy to part the interface into two relaxed slabs, with the film still strained.", "shortest_distance_across_A": "The shortest distance between an atom of the substrate and one of the film.", "interface_dipole_eV": "How far joining raises the film's levels against the substrate's, from where a common vacuum level puts them."}, "search": ["the learned potential PET-MAD, with D3's dispersion, relaxed 32 placings, and has a work of separation of 0.31 J/m² for this one", "CdCl₂ ends, before relaxing and in one cell of its face, in Cl, Cd at 1.4 Å, Cl at 2.9 Å", "NbP ends, before relaxing and in one cell of its face, in P, NbP at 0.6 Å, Nb at 1.3 Å, P at 2.5 Å"], "other_endings": [], "bonding": "shortest distance across 3.46 Å (P–Cl, the film's atom first); contacts within 1.17 times their covalent radii and 0.7 Å of both atoms' shortest: none", "structure": {"cell_A": [[-7.68, 0.0, 0.0], [1.92, -9.977, 0.0], [0.0, 0.0, 48.0]], "symbols": "Cl Cd Cl Cl Cd Cl Cl Cd Cl Cl Cd Cl Cl Cd Cl Cl Cd Cl Cl Cd Cl Cl Cd Cl Cl Cd Cl Cl Cd Cl Cl Cd Cl Cl Cd Cl Cl Cd Cl Cl Cd Cl Cl Cd Cl Cl Cd Cl Cl Cd Cl Cl Cd Cl Cl Cd Cl Cl Cd Cl Cl Cd Cl Cl Cd Cl Cl Cd Cl Cl Cd Cl Nb Nb P P Nb Nb P P Nb Nb P P Nb Nb P P Nb Nb P P Nb Nb P P Nb Nb P P Nb Nb P P Nb Nb P P Nb Nb P P Nb Nb P P Nb Nb P P Nb Nb P P Nb Nb P P Nb Nb P P", "substrate_atoms": 72, "positions_from_the_learned_potential_A": [[-1.92, -5.54, 7.06], [-1.92, -3.33, 8.5], [-3.84, -4.43, 9.94], [-1.92, -3.33, 12.9], [-3.84, -4.43, 14.34], [-1.92, -5.54, 15.78], [-3.84, -4.43, 18.69], [-1.92, -5.54, 20.13], [-1.92, -3.33, 21.57], [-1.94, -5.62, 24.61], [-3.85, -6.68, 26.11], [-3.7, -4.39, 27.52], [-3.84, -2.22, 7.06], [-3.84, -0.0, 8.5], [-5.76, -1.11, 9.94], [-3.84, -0.0, 12.9], [-5.76, -1.11, 14.34], [-3.84, -2.22, 15.78], [-5.76, -1.11, 18.69], [-3.84, -2.22, 20.13], [-3.84, -0.0, 21.57], [-3.8, -2.29, 24.48], [-5.71, -3.36, 25.91], [-5.76, -1.12, 27.22], [-5.76, -5.54, 7.06], [-5.76, -3.33, 8.5], [-0.0, -4.43, 9.94], [-5.76, -3.33, 12.9], [-0.0, -4.43, 14.34], [-5.76, -5.54, 15.78], [-0.0, -4.43, 18.69], [-5.76, -5.54, 20.13], [-5.76, -3.33, 21.57], [-5.69, -5.58, 24.6], [-0.02, -6.66, 25.99], [0.07, -4.44, 27.37], [-0.0, -2.22, 7.06], [-0.0, -0.0, 8.5], [-1.92, -1.11, 9.94], [-0.0, -0.0, 12.9], [-1.92, -1.11, 14.34], [-0.0, -2.22, 15.78], [-1.92, -1.11, 18.69], [-0.0, -2.22, 20.13], [-0.0, -0.0, 21.57], [0.03, -2.27, 24.44], [-1.86, -3.34, 25.9], [-1.9, -1.09, 27.27], [-0.0, -8.87, 7.06], [-0.0, -6.65, 8.5], [-1.92, -7.76, 9.94], [-0.0, -6.65, 12.9], [-1.92, -7.76, 14.34], [-0.0, -8.87, 15.78], [-1.92, -7.76, 18.69], [-0.0, -8.87, 20.13], [-0.0, -6.65, 21.57], [-0.07, -8.81, 24.48], [-3.83, -0.03, 25.84], [-2.0, -7.81, 27.58], [-3.84, -8.87, 7.06], [-3.84, -6.65, 8.5], [-5.76, -7.76, 9.94], [-3.84, -6.65, 12.9], [-5.76, -7.76, 14.34], [-3.84, -8.87, 15.78], [-5.76, -7.76, 18.69], [-3.84, -8.87, 20.13], [-3.84, -6.65, 21.57], [-3.81, -8.8, 24.51], [-0.01, -0.02, 25.73], [-5.85, -7.87, 27.34], [-5.24, -6.4, 40.87], [-2.0, -5.73, 40.47], [0.94, -8.43, 40.94], [-3.35, -7.74, 40.11], [0.42, -6.84, 38.86], [-4.13, -6.17, 38.18], [-1.64, -5.56, 38.11], [-5.58, -8.22, 37.53], [-1.72, -7.32, 36.28], [-6.25, -6.63, 35.66], [-3.79, -6.04, 35.65], [-0.64, -5.36, 35.03], [-3.86, -7.79, 33.79], [-0.7, -7.1, 33.16], [-5.94, -6.51, 33.15], [-2.78, -5.84, 32.55], [-6.0, -8.27, 31.28], [-2.81, -7.6, 30.75], [-0.39, -6.96, 30.63], [-4.82, -6.28, 30.17], [-5.88, -3.08, 40.87], [-2.64, -2.4, 40.47], [0.3, -5.1, 40.94], [-3.99, -4.41, 40.11], [-0.22, -3.52, 38.86], [-4.77, -2.85, 38.18], [-2.28, -2.24, 38.11], [-6.22, -4.89, 37.53], [-2.36, -3.99, 36.28], [-6.89, -3.31, 35.66], [-4.43, -2.71, 35.65], [-1.28, -2.04, 35.02], [-4.5, -4.47, 33.79], [-1.34, -3.78, 33.15], [-6.58, -3.18, 33.15], [-3.42, -2.52, 32.59], [-6.63, -4.93, 31.27], [-3.49, -4.24, 30.76], [-1.05, -3.64, 30.62], [-5.49, -2.93, 30.15], [-4.6, -9.73, 40.87], [-1.36, -9.05, 40.47], [-0.34, -1.78, 40.94], [-4.63, -1.09, 40.11], [-0.86, -0.19, 38.86], [-3.49, -9.5, 38.18], [-1.0, -8.89, 38.11], [-6.86, -1.57, 37.53], [-3.0, -0.67, 36.28], [-5.61, -9.96, 35.66], [-3.15, -9.37, 35.65], [-0.0, -8.68, 35.03], [-5.14, -1.14, 33.79], [-1.98, -0.45, 33.17], [-5.3, -9.83, 33.16], [-2.14, -9.14, 32.59], [-7.29, -1.6, 31.29], [-4.13, -0.93, 30.84], [-1.7, -0.32, 30.64], [-4.2, -9.6, 30.15]], "relaxed_positions_A": [[-1.92, -5.54, 7.06], [-1.92, -3.33, 8.5], [-3.84, -4.43, 9.94], [-1.92, -3.33, 12.9], [-3.84, -4.43, 14.34], [-1.92, -5.54, 15.78], [-3.84, -4.43, 18.69], [-1.92, -5.54, 20.13], [-1.92, -3.33, 21.57], [-1.91, -5.62, 24.49], [-3.84, -6.71, 25.96], [-3.77, -4.45, 27.31], [-3.84, -2.22, 7.06], [-3.84, -0.0, 8.5], [-5.76, -1.11, 9.94], [-3.84, 0.0, 12.9], [-5.76, -1.11, 14.34], [-3.84, -2.22, 15.78], [-5.76, -1.11, 18.69], [-3.84, -2.22, 20.13], [-3.84, 0.0, 21.57], [-3.81, -2.28, 24.41], [-5.74, -3.39, 25.84], [-5.77, -1.17, 27.19], [-5.76, -5.54, 7.06], [-5.76, -3.33, 8.5], [-0.0, -4.43, 9.94], [-5.76, -3.33, 12.9], [0.0, -4.43, 14.34], [-5.76, -5.54, 15.78], [0.0, -4.43, 18.69], [-5.76, -5.54, 20.13], [-5.76, -3.33, 21.57], [-5.74, -5.62, 24.49], [-0.01, -6.7, 25.94], [0.04, -4.48, 27.33], [-0.0, -2.22, 7.06], [-0.0, -0.0, 8.5], [-1.92, -1.11, 9.94], [0.0, 0.0, 12.9], [-1.92, -1.11, 14.34], [0.0, -2.22, 15.78], [-1.92, -1.11, 18.69], [0.0, -2.22, 20.13], [0.0, 0.0, 21.57], [0.01, -2.29, 24.4], [-1.88, -3.38, 25.86], [-1.92, -1.16, 27.27], [-0.0, -8.87, 7.06], [-0.0, -6.65, 8.5], [-1.92, -7.76, 9.94], [0.0, -6.65, 12.9], [-1.92, -7.76, 14.34], [0.0, -8.87, 15.78], [-1.92, -7.76, 18.69], [0.0, -8.87, 20.13], [0.0, -6.65, 21.57], [-0.02, -8.88, 24.43], [-3.83, -0.05, 25.82], [-1.94, -7.84, 27.37], [-3.84, -8.87, 7.06], [-3.84, -6.65, 8.5], [-5.76, -7.76, 9.94], [-3.84, -6.65, 12.9], [-5.76, -7.76, 14.34], [-3.84, -8.87, 15.78], [-5.76, -7.76, 18.69], [-3.84, -8.87, 20.13], [-3.84, -6.65, 21.57], [-3.83, -8.87, 24.44], [-0.01, -0.05, 25.79], [-5.8, -7.87, 27.31], [-5.24, -6.38, 40.98], [-2.0, -5.7, 40.58], [0.94, -8.4, 41.05], [-3.35, -7.71, 40.22], [0.42, -6.82, 38.97], [-4.13, -6.15, 38.29], [-1.64, -5.54, 38.22], [-5.58, -8.2, 37.64], [-1.72, -7.3, 36.39], [-6.25, -6.61, 35.77], [-3.79, -6.02, 35.76], [-0.63, -5.32, 35.15], [-3.87, -7.76, 33.89], [-0.69, -7.07, 33.28], [-5.94, -6.47, 33.24], [-2.78, -5.8, 32.71], [-6.02, -8.23, 31.36], [-2.84, -7.56, 30.92], [-0.42, -6.9, 30.75], [-4.78, -6.24, 30.25], [-5.88, -3.05, 40.98], [-2.64, -2.38, 40.58], [0.3, -5.08, 41.05], [-3.99, -4.39, 40.22], [-0.22, -3.49, 38.97], [-4.77, -2.82, 38.29], [-2.28, -2.22, 38.22], [-6.22, -4.87, 37.64], [-2.36, -3.97, 36.39], [-6.89, -3.28, 35.77], [-4.43, -2.69, 35.76], [-1.27, -2.0, 35.15], [-4.5, -4.44, 33.89], [-1.33, -3.75, 33.28], [-6.58, -3.15, 33.24], [-3.42, -2.48, 32.72], [-6.65, -4.89, 31.35], [-3.49, -4.23, 30.91], [-1.07, -3.58, 30.75], [-5.43, -2.9, 30.24], [-4.6, -9.7, 40.98], [-1.36, -9.03, 40.58], [-0.34, -1.75, 41.05], [-4.63, -1.06, 40.22], [-0.86, -0.17, 38.97], [-3.49, -9.47, 38.29], [-1.0, -8.87, 38.22], [-6.86, -1.55, 37.64], [-3.0, -0.64, 36.39], [-5.61, -9.94, 35.77], [-3.15, -9.34, 35.76], [0.01, -8.65, 35.15], [-5.15, -1.11, 33.89], [-1.97, -0.42, 33.28], [-5.3, -9.8, 33.24], [-2.14, -9.13, 32.72], [-7.3, -1.57, 31.36], [-4.13, -0.91, 30.93], [-1.71, -0.26, 30.76], [-4.15, -9.56, 30.24]], "largest_force_eV_per_A": 0.071}, "run_times": ["structure search with the learned potential PET-MAD and D3 (132 atoms): 177 s on 16 vCPUs (Intel Xeon).", "r²SCAN+rVV10 potentials and edges of a bulk crystal in our DFT code (3 atoms): 5 s on 16 vCPUs (AMD EPYC).", "HSE06 band edges of a bulk crystal in our DFT code (3 atoms): 5 s on 16 vCPUs (AMD EPYC).", "r²SCAN+rVV10 relaxation of a slab in our DFT code, 3 runs (60 to 132 atoms): 34 to 366 s each on 16 vCPUs (AMD EPYC, Intel Xeon).", "r²SCAN+rVV10 single point of a slab in our DFT code, 3 runs (60 to 132 atoms): 48 to 424 s each on 16 vCPUs (AMD EPYC, Intel Xeon)."]}